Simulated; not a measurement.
{"formula": "AgSiF6", "space_group": "P-1", "property": "magnetic ground state among collinear orders", "method": {"name": "r²SCAN", "program": "dft", "known_error": "On insulators without a U in our tests, it told rightly whether a magnet has a net moment or is an antiferromagnet in 124 of 135, missed measured ordered moments by 0.4 μB on average, and gave an order to 9 of 22 that really have none. Its competing phases and elements may have used one too. Put on one zero, their energies agreed within 0.13 meV per atom in nine of ten, but about one magnetic run in fifty ended in another state."}, "notes": ["The moments are spins alone, and a site's is that within a sphere whose radius is about 0.4 of its atom's shortest bond.", "A label such as F2 counts that element's sites, in the structure's order."], "caution": "Some of these results are doubtful; see the notes after them.", "values": {"magnetic_order": "ferromagnetic", "kind_of_order_is_decided_in_this_method": false, "net_moment_μB_per_formula_unit": 1.0, "magnetisation_T": 0.12, "site_moments_μB": {"Ag": 0.62, "F2": 0.08, "F3": 0.08}, "list_of_orders": [{"order": "parallel spins", "energy_meV_per_magnetic_atom": 0}, {"order": "spins opposed in none of the Ag–Ag pairs at 4.83 Å, all at 4.94 Å and none at 5.18 Å", "energy_meV_per_magnetic_atom": 0.1}, {"order": "spins opposed in all of the Ag–Ag pairs at 4.83 Å, all at 4.94 Å and none at 5.18 Å", "energy_meV_per_magnetic_atom": 0.5}, {"order": "spins opposed in all of the Ag–Ag pairs at 4.83 Å, none at 4.94 Å and none at 5.18 Å", "energy_meV_per_magnetic_atom": 0.5}]}, "structure": {"cell": {"a": 4.832, "b": 4.94, "c": 5.177, "alpha": 114.98, "beta": 90.67, "gamma": 117.09}, "sites": [["Ag", "1a", 0, 0, 0], ["Si", "1f", 0.5, 0, 0.5], ["F", "2i", 0.1666, 0.6238, 0.3022], ["F", "2i", 0.2906, 0.1523, 0.7279], ["F", "2i", 0.4299, 0.1549, 0.2808]], "relaxed_in": "r²SCAN", "starting_structure": "a guess, made by putting other elements into another crystal's structure, and relaxing or resizing it with learned potentials"}, "ground_state": {"method": "r²SCAN", "program": "dft", "energy_above_hull_meV_per_atom": 4}, "notes_on_the_results": {"notes": ["By their coarse meshes of k-points, the list's energies can be several meV off.", "The lowest orders that were compared lie within 1 meV per magnetic atom of each other, so in this method the crystal would order only below about 10 K, if at all, unless other pairs of spins couple more strongly.", "The magnetic order is undecided, since the lowest states are too close to rank with confidence. One of them has opposed spins and no net moment, and the values are for another.", "This is the lowest state found from nine collinear starts. The list's distances and energies, per Ag, are from rougher runs with fewer k-points, on the structure relaxed from parallel spins. With the full k-points, and relaxed only where that promised a gain, the best other state lies 0.1 meV per Ag higher. The gap depends on the order: in r²SCAN and on the same k-points, another state, with opposed spins and no net moment, has a gap that is 0.10 eV wider. The list leaves out further states, from +0.6 up.", "Without a U, the gap in r²SCAN of a compound with moments on an open d shell can be several times too narrow."]}}